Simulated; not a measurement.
{"material": "amorphous Si₆₀Y₄₀ oxynitride with 38% N", "family": "silicate, aluminate and oxynitride glasses", "design": {"Al": 0, "Mg": 0, "Sr": 0, "La": 0, "Y": 40, "Sc": 0, "Ta": 0, "Ti": 0, "nitrogen": 38}, "nominal_atomic_percent": {"Si": 23.88, "Y": 15.92, "O": 37.32, "N": 22.88}, "method": "One small cell of this glass, which a learned potential quenched from the melt. r²SCAN in the DFT code relaxed the atoms without spin, in a cell whose volume the potential had set, and HSE06 was run on the result. A gap lies between a cell's highest filled and lowest empty levels at Γ, so tail and defect states count. The formation energy is from the elements' crystals and O₂ and N₂ molecules, with no correction. The quench is many orders of magnitude faster than any real melt's, and the glass has no hydrogen or pores, so a deposited film may be denser or lighter. This composition may crystallise, unmix or lose nitrogen when it is really melted.", "check_against_measurements": "None of these values has been checked against measurements.", "atoms_in_the_cell": {"N": 19, "O": 31, "Si": 20, "Y": 13}, "shows_crystalline_order": false, "formation_energy_ev_per_atom": -2.529, "r2scan_gap_ev": 3.262, "hse06_gap_ev": 4.148, "relaxation": {"converged": true, "steps": 7, "energy_change_ev": -0.173, "largest_force_left_ev_per_angstrom": 0.054}, "structure_from_the_learned_potential": {"cubic_cell_side_angstrom": 10.232, "positions_angstrom": {"N": [[0.724, 0.589, 3.478], [4.796, 3.27, 1.851], [1.051, 7.991, 2.785], [2.77, 5.71, 2.253], [1.17, 3.411, 2.816], [6.645, 1.055, 1.151], [5.019, 10.002, 9.489], [3.819, 8.465, 1.567], [7.246, 6.921, 4.876], [6.509, 8.986, 2.852], [4.811, 2.388, 9.368], [0.084, 5.009, 0.778], [6.03, 4.75, 5.844], [9.1, 9.739, 1.726], [7.848, 3.597, 1.711], [2.552, 3.792, 0.281], [5.059, 7.29, 6.694], [7.753, 9.861, 6.498], [9.08, 8.754, 4.177]], "O": [[1.968, 5.928, 8.172], [9.42, 7.196, 8.944], [9.394, 4.73, 7.791], [0.017, 0.228, 6.114], [4.489, 0.358, 3.332], [4.505, 7.513, 9.454], [8.004, 6.819, 2.339], [7.249, 6.535, 7.637], [2.548, 9.554, 9.27], [2.38, 1.478, 5.352], [5.521, 5.692, 2.749], [0.007, 2.652, 5.165], [4.597, 9.82, 6.338], [6.747, 2.37, 3.657], [3.639, 3.81, 6.974], [1.462, 1.027, 0.829], [7.212, 8.543, 0.222], [7.916, 5.379, 9.9], [9.578, 5.081, 4.147], [9.371, 2.834, 9.826], [2.461, 8.037, 6.199], [0.046, 10.027, 9.037], [4.969, 4.999, 9.986], [1.628, 7.453, 0.321], [3.961, 3.912, 4.215], [7.134, 0.947, 8.733], [1.577, 4.899, 5.236], [1.62, 1.74, 8.406], [9.965, 7.909, 6.482], [4.195, 8.172, 4.219], [5.158, 2.172, 5.88]], "Si": [[4.728, 9.036, 2.939], [4.245, 3.565, 0.18], [9.126, 9.163, 5.855], [0.816, 1.202, 5.056], [4.212, 4.745, 2.789], [7.401, 9.692, 1.419], [1.596, 4.512, 1.511], [1.416, 0.545, 9.537], [5.882, 1.163, 9.77], [8.835, 4.178, 0.463], [10.22, 9.355, 3.017], [7.677, 7.852, 3.609], [0.573, 4.006, 4.343], [6.367, 6.367, 6.15], [4.03, 8.335, 5.865], [8.56, 5.928, 8.416], [6.503, 2.553, 2.048], [3.933, 8.922, 10.066], [4.716, 3.737, 5.726], [2.352, 7.407, 1.785]], "Y": [[3.703, 1.481, 7.42], [6.081, 6.598, 0.799], [9.05, 1.241, 7.943], [2.887, 1.81, 3.086], [1.095, 4.056, 8.727], [9.649, 7.349, 0.861], [6.241, 0.604, 4.951], [1.177, 7.919, 8.229], [0.884, 6.883, 4.889], [7.449, 4.824, 3.843], [9.842, 1.765, 1.748], [4.065, 5.746, 8.08], [6.418, 8.884, 8.112]]}}, "structure_relaxed_by_dft": {"cubic_cell_side_angstrom": 10.232, "positions_angstrom": {"N": [[0.695, 0.579, 3.461], [4.775, 3.259, 1.869], [1.034, 7.966, 2.788], [2.764, 5.688, 2.243], [1.186, 3.375, 2.8], [6.668, 1.061, 1.133], [5.021, 9.982, 9.514], [3.782, 8.475, 1.585], [7.244, 6.924, 4.902], [6.516, 8.98, 2.865], [4.796, 2.38, 9.388], [0.087, 4.988, 0.776], [6.111, 4.733, 5.89], [9.089, 9.736, 1.726], [7.837, 3.604, 1.708], [2.537, 3.784, 0.253], [5.031, 7.263, 6.694], [7.773, 9.907, 6.485], [9.091, 8.739, 4.192]], "O": [[1.958, 5.933, 8.152], [9.448, 7.196, 8.963], [9.381, 4.769, 7.759], [0.048, 0.237, 6.104], [4.499, 0.363, 3.301], [4.453, 7.509, 9.456], [8.019, 6.813, 2.379], [7.243, 6.58, 7.671], [2.529, 9.557, 9.301], [2.409, 1.452, 5.282], [5.51, 5.715, 2.726], [0.047, 2.66, 5.17], [4.636, 9.812, 6.381], [6.796, 2.331, 3.644], [3.677, 3.815, 6.972], [1.502, 1.048, 0.842], [7.196, 8.542, 0.24], [7.933, 5.39, 9.9], [9.599, 5.054, 4.122], [9.351, 2.832, 9.813], [2.452, 8.099, 6.213], [0.035, 10.098, 9.07], [4.967, 4.991, 10.019], [1.622, 7.436, 0.327], [4.044, 3.99, 4.251], [7.082, 0.954, 8.7], [1.608, 4.92, 5.177], [1.653, 1.761, 8.414], [9.949, 7.932, 6.52], [4.22, 8.195, 4.242], [5.196, 2.18, 5.89]], "Si": [[4.731, 9.033, 2.945], [4.233, 3.553, 0.204], [9.145, 9.187, 5.859], [0.84, 1.204, 5.034], [4.215, 4.751, 2.805], [7.39, 9.686, 1.434], [1.597, 4.482, 1.502], [1.427, 0.575, 9.538], [5.866, 1.157, 9.782], [8.826, 4.175, 0.458], [10.205, 9.337, 3.011], [7.676, 7.851, 3.634], [0.608, 4.003, 4.322], [6.369, 6.364, 6.177], [4.023, 8.343, 5.882], [8.565, 5.954, 8.413], [6.498, 2.554, 2.052], [3.923, 8.914, 10.086], [4.772, 3.754, 5.739], [2.342, 7.383, 1.794]], "Y": [[3.714, 1.516, 7.399], [6.076, 6.573, 0.791], [8.992, 1.247, 7.921], [2.796, 1.673, 2.871], [1.069, 4.062, 8.725], [9.651, 7.29, 0.889], [6.217, 0.609, 4.92], [1.188, 7.923, 8.23], [0.813, 6.866, 4.886], [7.463, 4.84, 3.854], [9.786, 1.745, 1.732], [4.052, 5.723, 8.112], [6.368, 8.907, 8.074]]}}, "run_times": ["a learned potential's quench at 7 K/ps in LAMMPS, 4 melts to a run, 4 runs (402 atoms): 4,050 to 4,111 s each on 4 vCPUs (AMD EPYC).", "a learned potential's quench of 6 small cells in LAMMPS (83 atoms): 381 s on 4 vCPUs (AMD EPYC).", "r²SCAN relaxation, 6 runs (80 to 83 atoms): 24 to 55 s each on 16 vCPUs (AMD EPYC).", "r²SCAN single point, 6 runs (80 to 83 atoms): 4 to 8 s each on 16 vCPUs (AMD EPYC).", "HSE06 single point, 6 runs (80 to 83 atoms): 12 to 21 s each on 16 vCPUs (AMD EPYC)."]}